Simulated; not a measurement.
{"material": "P-4m2 InGaAs₂(001) [zincblende (100)] on P2₁/c NdSe₂(100)", "family": "junctions of semiconductors and insulators", "design": {"substrate": "NdSe2", "film": "InGaAs2", "fit": 1}, "method": "One abrupt interface between two stoichiometric slabs in vacuum, at 0 K, with the film strained to the substrate. Indices are on the axes of each space group's standard setting. Each crystal was relaxed beforehand in r²SCAN+rVV10 in VASP. The learned potential PET-MAD ranked its faces and endings, and with D3 chose the arrangement, and but for magnetic metals and some other magnets set the film's thinning and inner displacements and each slab's far face, which DFT holds as they are. r²SCAN+rVV10 in our DFT code (PAW, 480 eV, dipole correction) relaxed up to 6 Å on each side of the interface, and the same atoms of each slab alone, for up to three pairs of endings. The values are those of the pair with the highest work of separation less the cost of its two cuts, which is the potential's less what the bare slabs gain in DFT. Band edges are those of the unstrained bulk crystals in HSE06, plus any spin–orbit shift from r²SCAN in VASP, lined up by the atoms' potentials in each slab's middle, and followed to the interface along any field there.", "check_against_measurements": {"summary": "The valence offsets were compared with published measurements on 103 pairs, whatever face was measured, and the conduction offsets on 40, many of them derived from measured gaps. They were 0.91 and 0.93 eV off (root mean square). Half of the valence offsets were within 0.38 eV, but 19 missed by over 1 eV, and the worst by 3.9 eV. Sorted afterwards, those with a face that is said to be made neutral by a partly filled plane, or with a warning of a field, did no better than predicting no change, and those with a gap of over 6 eV were about 1.2 eV off. The work and the dipole are unchecked. About a fifth of the library was added after this comparison: most of its magnets, ordered alloys and semimetals, every crystal of over 24 atoms, and those with Pr, Nd or a noble gas.", "properties": {"valence offset": {"bar": "missed, with a mean error in a change of 0.92 eV, against a bar of 0.35 and 1.76 for predicting no change", "least_change_taken_as_resolved": "0.95 eV"}, "conduction offset": {"bar": "missed, with a mean error in a change of 0.70 eV, against a bar of 0.35 and 1.42 for predicting no change", "least_change_taken_as_resolved": "0.95 eV"}}}, "warnings": ["Under this face, InGaAs₂'s ordered cell has planes with unlike shares of In and Ga, where a random alloy's are alike. So its bare levels and the values belong to this ordering and ending, and needn't be the alloy's.", "The 4f electrons of Nd are held in the core, as for a trivalent atom, by pslibrary's PAW files with an added f projector that was set by agreement with VASP.", "In real NdSe₂, 4f levels can lie inside this gap, which may then be narrower, and neither code has them.", "InGaAs₂ is a small ordered cell, which stands for a crystal whose mixed atoms are usually disordered. Its gap and band edges may differ from a random one's by a few tenths of an eV.", "Nothing tests how far the two crystals would react in time, or whether this interface could be grown. Other faces, endings or oxygen contents can give very different values."], "caution": "Some of these results are doubtful; see the notes after them.", "substrate": {"formula": "NdSe2", "space_group": "P2_1/c", "lattice_lengths_A": [8.487, 4.184, 8.402], "face": "(100)", "cells_in_the_ending": 1, "outer_planes_before_relaxing": "Se₂, Nd₂ at 0.8 Å", "on_the_relaxed_bare_face": "each element's outermost atom lies at a depth of 0.0 Å for Se and 0.9 Å for Nd", "hse06_gap_eV": 0.44, "r2scan_rvv10_gap_without_spin_orbit_coupling_eV": 0.17, "spin_orbit_coupling_included": true, "bare_ionisation_energy_eV": 5.45, "bare_electron_affinity_eV": 5.0}, "film": {"formula": "InGaAs2", "space_group": "P-4m2", "lattice_lengths_A": [4.129, 4.129, 5.929], "face": "(001)", "cells_in_the_ending": 2, "outer_planes_before_relaxing": "Ga, As₂ at 1.4 Å, In₂ at 3.0 Å", "on_the_relaxed_bare_face": "each element's outermost atom lies at a depth of 0.0 Å for Ga, 0.0 Å for As and 1.7 Å for In", "note": "The lattice lengths are the unstrained crystal's, and the bare levels the strained film's.", "hse06_gap_eV": 0.56, "r2scan_rvv10_gap_without_spin_orbit_coupling_eV": 0.33, "spin_orbit_coupling_included": true, "bare_ionisation_energy_eV": 4.94, "bare_electron_affinity_eV": 4.39}, "fit": "4 cells of InGaAs₂(001) on 2 of NdSe₂(100), with [010] along [010], in 70.3 Å² and 136 atoms; the film is strained by +1.8% and +1.3% in the plane and −1.6% along its normal", "values": {"valence_offset_eV": 0.57, "conduction_offset_eV": 0.69, "work_of_separation_J_per_m2": 0.93, "shortest_distance_across_A": 2.74, "interface_dipole_eV": 0.07, "alignment": "a broken gap (type III), with the lower conduction edge in NdSe₂ and the higher valence edge in InGaAs₂"}, "standard_errors": {"valence_offset_eV": 0.2, "conduction_offset_eV": 0.2, "interface_dipole_eV": 0.2}, "definitions": {"valence_offset_eV": "The film's valence edge less the substrate's.", "conduction_offset_eV": "The film's conduction edge less the substrate's.", "work_of_separation_J_per_m2": "The energy to part the interface into two relaxed slabs, with the film still strained.", "shortest_distance_across_A": "The shortest distance between an atom of the substrate and one of the film.", "interface_dipole_eV": "How far joining raises the film's levels against the substrate's, from where a common vacuum level puts them.", "standard_errors": "Rough allowances for tied endings, a field in a slab, charge in r²SCAN's bands or a semimetal's gap on the k-mesh. They aren't statistical, and leave out the method's own error."}, "search": ["the learned potential PET-MAD, with D3's dispersion, relaxed 32 placings of 2 pairs of endings, and has a work of separation of 0.91 J/m² for this one", "NdSe₂ ends, before relaxing and in one cell of its face, in Se₂, Nd₂ at 0.8 Å", "InGaAs₂(001) is made neutral by a partly filled outer plane, and ends, before relaxing and in 2 cells of its face, in Ga, As₂ at 1.4 Å, In₂ at 3.0 Å", "InGaAs₂'s indices are on its ordered cell's axes, and its (001) is the (100) face of its parent zincblende", "the potential has no spin, and was given La in place of Nd"], "other_endings": ["in the same DFT with InGaAs₂ ending in In, As₂ at 1.6 Å, Ga₂ at 3.0 Å, which ranks 0.05 J/m² behind: valence offset +0.54 eV, conduction offset +0.65 eV, dipole −0.29 eV and work of separation 0.94 J/m², with a bare ionisation energy of 4.61 eV for InGaAs₂ and In–Se nearest across (its joined cell's furthest atom, of In, moved 1.08 Å; less sure, for charge in r²SCAN's own bands)"], "bonding": "shortest distance across 2.74 Å (Ga–Se, the film's atom first); contacts within 1.17 times their covalent radii and 0.7 Å of both atoms' shortest: Ga–Se 5.7 per nm² at 2.74 Å, As–Nd 5.7 per nm² at 3.20–3.21 Å, Ga–Nd 2.8 per nm² at 3.42–3.43 Å", "structure": {"cell_A": [[8.368, 0.0, 0.0], [0.0, 8.402, 0.0], [0.0, 0.0, 60.48]], "symbols": "Se Se Nd Nd Se Se Se Se Nd Nd Se Se Se Se Nd Nd Se Se Se Se Nd Nd Se Se Se Se Nd Nd Se Se Se Se Nd Nd Se Se Se Se Nd Nd Se Se Se Se Nd Nd Se Se Se Se Nd Nd Se Se Se Se Nd Nd Se Se Se Se Nd Nd Se Se Se Se Nd Nd Se Se Ga As As In In As As Ga Ga As As In In As As Ga Ga As As In In As As Ga Ga As As In In As As Ga Ga As As In In As As Ga Ga As As In In As As Ga Ga As As In In As As Ga Ga As As In In As As Ga", "substrate_atoms": 72, "positions_from_the_learned_potential_A": [[1.09, 7.31, 6.9], [1.0, 3.11, 6.9], [3.27, 5.23, 7.78], [3.01, 1.03, 7.77], [1.33, 5.15, 10.11], [0.76, 0.95, 10.11], [2.86, 3.17, 10.14], [3.42, 7.38, 10.14], [0.92, 3.1, 12.51], [1.17, 7.3, 12.51], [3.11, 1.01, 13.3], [3.17, 5.22, 13.3], [1.07, 7.32, 15.54], [1.02, 3.12, 15.54], [3.26, 5.23, 16.33], [3.02, 1.03, 16.33], [1.34, 5.16, 18.65], [0.76, 0.96, 18.65], [2.85, 3.19, 18.68], [3.43, 7.39, 18.68], [0.92, 3.11, 21.0], [1.17, 7.32, 21.0], [3.11, 1.03, 21.79], [3.17, 5.23, 21.79], [1.07, 7.33, 24.03], [1.02, 3.13, 24.03], [3.26, 5.25, 24.82], [3.02, 1.05, 24.82], [1.35, 5.18, 27.19], [0.75, 0.98, 27.19], [2.86, 3.2, 27.22], [3.39, 7.39, 27.22], [0.9, 3.13, 29.56], [1.21, 7.33, 29.56], [3.09, 1.19, 30.44], [3.15, 5.07, 30.44], [5.27, 7.31, 6.9], [5.19, 3.11, 6.9], [7.45, 5.23, 7.78], [7.2, 1.03, 7.77], [5.51, 5.15, 10.11], [4.95, 0.95, 10.11], [7.04, 3.17, 10.14], [7.61, 7.38, 10.14], [5.11, 3.1, 12.51], [5.35, 7.3, 12.51], [7.29, 1.01, 13.3], [7.35, 5.22, 13.3], [5.26, 7.32, 15.54], [5.2, 3.12, 15.54], [7.44, 5.23, 16.33], [7.2, 1.03, 16.33], [5.52, 5.16, 18.65], [4.94, 0.96, 18.65], [7.03, 3.19, 18.68], [7.61, 7.39, 18.68], [5.11, 3.11, 21.0], [5.35, 7.32, 21.0], [7.29, 1.03, 21.79], [7.35, 5.23, 21.79], [5.26, 7.33, 24.03], [5.2, 3.13, 24.03], [7.44, 5.25, 24.82], [7.2, 1.05, 24.82], [5.54, 5.17, 27.2], [4.93, 0.97, 27.2], [7.08, 3.19, 27.22], [7.6, 7.4, 27.22], [5.17, 3.1, 29.54], [5.3, 7.3, 29.54], [7.33, 0.87, 30.44], [7.38, 5.39, 30.44], [3.16, 7.33, 53.58], [7.34, 0.83, 53.57], [3.15, 1.22, 53.57], [1.06, 5.22, 51.9], [1.06, 1.02, 51.89], [1.06, 7.32, 50.31], [1.07, 3.12, 50.31], [3.15, 7.33, 48.97], [3.15, 3.13, 48.97], [7.34, 1.03, 47.63], [3.15, 1.03, 47.63], [1.06, 5.23, 46.05], [1.06, 1.03, 46.05], [1.06, 7.33, 44.48], [1.06, 3.13, 44.48], [3.15, 7.33, 43.13], [3.15, 3.13, 43.13], [7.34, 1.03, 41.8], [3.15, 1.03, 41.8], [1.06, 5.23, 40.21], [1.06, 1.03, 40.21], [1.06, 7.33, 38.64], [1.06, 3.13, 38.64], [3.15, 7.33, 37.3], [3.15, 3.13, 37.3], [7.33, 1.02, 35.97], [3.16, 1.03, 35.97], [1.06, 5.24, 34.39], [1.07, 1.03, 34.39], [1.3, 7.34, 32.82], [0.81, 3.14, 32.83], [3.12, 3.14, 32.3], [7.34, 3.12, 53.58], [3.15, 5.03, 53.57], [7.34, 5.42, 53.57], [5.25, 1.02, 51.9], [5.24, 5.22, 51.89], [5.24, 3.12, 50.31], [5.25, 7.32, 50.31], [7.34, 3.13, 48.97], [7.34, 7.33, 48.97], [3.15, 5.23, 47.63], [7.34, 5.23, 47.63], [5.25, 1.03, 46.05], [5.25, 5.23, 46.05], [5.25, 3.13, 44.48], [5.25, 7.33, 44.48], [7.34, 3.13, 43.13], [7.34, 7.33, 43.13], [3.15, 5.23, 41.8], [7.34, 5.23, 41.8], [5.25, 1.03, 40.21], [5.25, 5.23, 40.21], [5.25, 3.13, 38.64], [5.25, 7.33, 38.64], [7.34, 3.13, 37.3], [7.34, 7.33, 37.3], [3.16, 5.22, 35.97], [7.33, 5.23, 35.97], [5.25, 1.03, 34.37], [5.24, 5.23, 34.37], [5.44, 3.13, 32.79], [5.04, 7.33, 32.79], [7.36, 7.35, 32.3]], "relaxed_positions_A": [[1.09, 7.31, 6.9], [1.0, 3.11, 6.9], [3.27, 5.23, 7.78], [3.01, 1.03, 7.77], [1.33, 5.15, 10.11], [0.76, 0.95, 10.11], [2.86, 3.17, 10.14], [3.42, 7.38, 10.14], [0.92, 3.1, 12.51], [1.17, 7.3, 12.51], [3.11, 1.01, 13.3], [3.17, 5.22, 13.3], [1.07, 7.32, 15.54], [1.02, 3.12, 15.54], [3.26, 5.23, 16.33], [3.02, 1.03, 16.33], [1.34, 5.16, 18.65], [0.76, 0.96, 18.65], [2.85, 3.19, 18.68], [3.43, 7.39, 18.68], [0.92, 3.11, 21.0], [1.17, 7.32, 21.0], [3.11, 1.03, 21.79], [3.17, 5.23, 21.79], [1.07, 7.33, 24.03], [1.02, 3.13, 24.03], [3.26, 5.25, 24.82], [3.02, 1.05, 24.82], [1.34, 5.18, 27.13], [0.75, 0.98, 27.13], [2.83, 3.2, 27.16], [3.41, 7.4, 27.19], [0.9, 3.14, 29.49], [1.2, 7.34, 29.49], [3.09, 1.16, 30.34], [3.15, 5.12, 30.33], [5.27, 7.31, 6.9], [5.19, 3.11, 6.9], [7.45, 5.23, 7.78], [7.2, 1.03, 7.77], [5.51, 5.15, 10.11], [4.95, 0.95, 10.11], [7.04, 3.17, 10.14], [7.61, 7.38, 10.14], [5.11, 3.1, 12.51], [5.35, 7.3, 12.51], [7.29, 1.01, 13.3], [7.35, 5.22, 13.3], [5.26, 7.32, 15.54], [5.2, 3.12, 15.54], [7.44, 5.23, 16.33], [7.2, 1.03, 16.33], [5.52, 5.16, 18.65], [4.94, 0.96, 18.65], [7.03, 3.19, 18.68], [7.61, 7.39, 18.68], [5.11, 3.11, 21.0], [5.35, 7.32, 21.0], [7.29, 1.03, 21.79], [7.35, 5.23, 21.79], [5.26, 7.33, 24.03], [5.2, 3.13, 24.03], [7.44, 5.25, 24.82], [7.2, 1.05, 24.82], [5.54, 5.17, 27.15], [4.93, 0.97, 27.15], [7.05, 3.2, 27.19], [7.63, 7.41, 27.16], [5.13, 3.1, 29.46], [5.34, 7.31, 29.46], [7.32, 0.92, 30.33], [7.38, 5.36, 30.34], [3.15, 7.34, 53.48], [7.33, 0.84, 53.46], [3.15, 1.23, 53.46], [1.05, 5.23, 51.79], [1.05, 1.03, 51.79], [1.05, 7.33, 50.2], [1.06, 3.13, 50.2], [3.15, 7.34, 48.86], [3.15, 3.14, 48.86], [7.33, 1.04, 47.53], [3.15, 1.04, 47.53], [1.05, 5.24, 45.95], [1.05, 1.04, 45.95], [1.05, 7.34, 44.37], [1.05, 3.14, 44.37], [3.15, 7.34, 43.03], [3.15, 3.14, 43.03], [7.33, 1.04, 41.69], [3.15, 1.04, 41.69], [1.05, 5.24, 40.11], [1.05, 1.04, 40.11], [1.05, 7.34, 38.54], [1.05, 3.14, 38.54], [3.15, 7.34, 37.19], [3.15, 3.14, 37.19], [7.33, 1.03, 35.85], [3.15, 1.05, 35.85], [1.05, 5.24, 34.27], [1.06, 1.04, 34.27], [1.31, 7.35, 32.68], [0.79, 3.15, 32.68], [3.11, 3.14, 32.23], [7.33, 3.14, 53.48], [3.15, 5.04, 53.46], [7.33, 5.43, 53.46], [5.24, 1.03, 51.79], [5.24, 5.23, 51.79], [5.23, 3.13, 50.2], [5.25, 7.34, 50.2], [7.33, 3.14, 48.86], [7.33, 7.34, 48.86], [3.15, 5.24, 47.53], [7.33, 5.24, 47.53], [5.24, 1.04, 45.95], [5.24, 5.24, 45.95], [5.24, 3.14, 44.37], [5.24, 7.34, 44.37], [7.33, 3.14, 43.03], [7.33, 7.34, 43.03], [3.15, 5.24, 41.69], [7.33, 5.24, 41.69], [5.24, 1.04, 40.11], [5.24, 5.24, 40.11], [5.24, 3.14, 38.54], [5.24, 7.34, 38.54], [7.33, 3.14, 37.19], [7.33, 7.34, 37.19], [3.15, 5.23, 35.85], [7.32, 5.25, 35.85], [5.24, 1.03, 34.25], [5.23, 5.24, 34.25], [5.45, 3.13, 32.65], [5.03, 7.33, 32.65], [7.36, 7.35, 32.23]], "largest_force_eV_per_A": 0.049}, "notes_on_the_results": {"warnings": ["InGaAs₂'s bare levels, and so the dipole, are those of its partly filled plane, and may be far from a real surface's. So may the line-up, where the crystals hardly bond.", "In r²SCAN's narrower gaps the two crystals' bands overlap, so charge that passes between them may make the offsets too small."]}, "run_times": ["structure search with the learned potential PET-MAD and D3 (136 atoms): 261 s on 16 vCPUs (AMD EPYC).", "r²SCAN+rVV10 potentials and edges of a bulk crystal in our DFT code, 2 runs (4 to 12 atoms): 6 to 17 s each on 16 vCPUs (AMD EPYC).", "HSE06 band edges of a bulk crystal in our DFT code (12 atoms): 132 s on 16 vCPUs (Intel Xeon).", "HSE06 band edges of a bulk crystal in our DFT code (4 atoms): 7 s on 16 vCPUs (AMD EPYC).", "r²SCAN+rVV10 relaxation of a slab in our DFT code, 5 runs (64 to 136 atoms): 61 to 624 s each on 16 vCPUs (AMD EPYC, Intel Xeon).", "r²SCAN+rVV10 single point of a slab in our DFT code, 5 runs (64 to 136 atoms): 107 to 782 s each on 16 vCPUs (Intel Xeon)."]}